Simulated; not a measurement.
{"title": "A molecule breaks one of a surface atom's bonds (the etchant: Br₂; the proton's relay: none; the surface: Si(111), with one Cl on each top Si atom; the site: 1; the bond: to *Si (a back bond); the atom's end groups: Cl₃; the atom's bonds to the solid: 1; the earlier steps: 2 × Cl₂)", "sort": "a molecule breaks one of a surface atom's bonds", "series": [{"series": "A molecule breaks one of a surface atom's bonds (the proton's relay: none; the surface: Si(111), with one Cl on each top Si atom; the site: 1; the bond: to *Si (a back bond); the atom's end groups: Cl₃; the atom's bonds to the solid: 1; the earlier steps: 2 × Cl₂)", "what_changes": "the etchant", "here": "Br₂"}, {"series": "A molecule breaks one of a surface atom's bonds (the etchant: Br₂; the proton's relay: none; the atom's end groups: Cl₃; the atom's bonds to the solid: 1; the earlier steps: 2 × Cl₂; the kind of bond: one to the solid)", "what_changes": "the surface and its site", "here": "Si(111), with one Cl on each top Si atom; site 1; (*Si)SiCl₃; bond to *Si (a back bond)"}, {"series": "A molecule breaks one of a surface atom's bonds (the etchant: Br₂; the proton's relay: none; the surface: Si(111), with one Cl on each top Si atom; the site: 1; the atom's end groups at first: Cl; the kind of bond: one to the solid; the earlier steps' gas: Cl₂)", "what_changes": "the number of earlier steps on that atom", "here": "2, (*Si)SiCl₃, bond to *Si (a back bond)"}], "method": "The structures were to be converged with r²SCAN+rVV10 on a slab, in VASP 6.6.1, after any search for them with a learned potential.", "no_result": "The step wasn't searched, since the product of the earlier step (*Si)₃SiCl + Cl₂(g) → (*Si)₂SiCl₂ + *SiCl rearranged as it relaxed. ", "run_times": ["search for the lowest product with the learned potential PET-MAD and D3(BJ), 2 runs (74 atoms): 162 to 206 s each on 16 vCPUs (AMD EPYC).", "r²SCAN+rVV10 relaxation in VASP, with the learned potential PET-MAD choosing the steps (72 atoms): 556 s on 16 vCPUs (AMD EPYC).", "r²SCAN+rVV10 single point in VASP, after a rough start in RPBE, 5 runs (72 to 74 atoms): 278 to 555 s each on 32 vCPUs (AMD EPYC, Intel Xeon).", "r²SCAN+rVV10 relaxation of a molecule in VASP, with the learned potential PET-MAD choosing the steps (2 atoms): 92 s on 8 vCPUs (AMD EPYC).", "r²SCAN+rVV10 single point of a molecule in VASP, after a rough start in RPBE (2 atoms): 130 s on 8 vCPUs (AMD EPYC).", "r²SCAN+rVV10 relaxation in VASP, with the learned potential PET-MAD choosing the steps, 4 runs (74 atoms): 327 to 717 s each on 32 vCPUs (AMD EPYC, Intel Xeon)."]}